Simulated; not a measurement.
{"formula": "Rb3Na2AuSb2", "space_group": "R-3m", "property": "effective masses", "method": {"name": "r²SCAN+rVV10 without spin–orbit coupling or phonons, as the bare bands' conductivity masses, averaged over each edge's carriers at 300 K", "program": "The DFT code and BoltzTraP2 26.3.1", "known_error": "In our tests against HSE06 with spin–orbit coupling, r²SCAN's mean masses were 8% off for the electrons of 12 semiconductors and 13% off for the holes of nine, which were mostly too light."}, "notes": ["A carrier's mass is the harmonic mean over directions.", "The distance to the next band is the least at one k-point, among the states within 0.1 eV of the edge.", "Spin–orbit coupling on its heavy atoms can change the masses markedly.", "Spin–orbit coupling splits a degenerate valence top, and can make the holes' density-of-states mass lighter.", "Coordinates of k are in the reciprocal axes of the conventional cell.", "The remaining notes are on the crystal's structure and ground state.", "The gap in r²SCAN+rVV10 is typically 20 to 30% too narrow, by our tests.", "With spin–orbit coupling a gap in r²SCAN+rVV10 is usually too narrow, so it needn't be nearer the real one than the gap without."], "values": {"electron_mass_mₑ": 0.23, "electron_masses_by_direction_mₑ": {"in the ab plane": 0.29, "along c": 0.15}, "electron_density_of_states_mass_mₑ": 0.22, "effective_density_of_conduction_states_at_300_K_per_cm3": 2.7e+18, "conduction_bottom_at": "Γ", "distance_to_the_next_conduction_band_eV": 0.67, "hole_mass_mₑ": 0.81, "hole_masses_by_direction_mₑ": {"in the ab plane": 1.1, "along c": 0.55}, "hole_density_of_states_mass_mₑ": 1.3, "effective_density_of_valence_states_at_300_K_per_cm3": 3.6e+19, "valence_top_at": "zone-boundary point k = (0, 0, 1.5)", "distance_to_the_next_valence_band_eV": 0.0}, "structure": {"cell": {"a": 5.751, "c": 28.078}, "sites": [["Rb", "3a", 0, 0, 0], ["Rb", "6c", 0, 0, 0.1348], ["Na", "6c", 0, 0, 0.2843], ["Au", "3b", 0, 0, 0.5], ["Sb", "6c", 0, 0, 0.405]], "relaxed_in": "r²SCAN+rVV10", "starting_structure": "a guess, made by putting other elements into another crystal's structure, and relaxing or resizing it with learned potentials"}, "ground_state": {"method": "r²SCAN+rVV10", "program": "dft", "energy_above_hull_meV_per_atom": 0, "magnetic_order": "none"}, "notes_on_the_results": {"notes": ["Two bands meet at the valence top, to within 5 meV."]}, "run_times": {"this_property": ["r²SCAN+rVV10 single point with band energies (8 atoms, 32 k-points, bands at 28 k-points): 12 s on 4 vCPUs (Intel Xeon).", "r²SCAN+rVV10 single point with band energies, 5 runs (8 atoms, 32 k-points): from 7 s (bands at 146 k-points) to 21 s (bands at 320 k-points) on 16 vCPUs (Intel Xeon), summing to 60 s.", "BoltzTraP2, band interpolation and Boltzmann transport (8 atoms, 3 bands, 478 irreducible k-points): 13 s on 4 vCPUs (Intel Xeon).", "Together these used 18 vCPU-minutes."]}}